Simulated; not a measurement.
{"material": "P-3m1 PdTe₂(0001) on R3m InSe(0001)", "family": "metals on semiconductors and insulators", "design": {"substrate": "InSe R3m", "film": "PdTe2", "fit": 1}, "method": "One abrupt interface between two stoichiometric slabs in vacuum, at 0 K, with the film strained to the substrate. Indices are on the axes of each space group's standard setting. Each crystal was relaxed beforehand in r²SCAN+rVV10 in VASP. The learned potential PET-MAD ranked its faces and endings, and with D3 chose the arrangement, and but for magnetic metals and some other magnets set the film's thinning and inner displacements and each slab's far face, which DFT holds as they are. r²SCAN+rVV10 in our DFT code (PAW, 480 eV, dipole correction) relaxed up to 6 Å on each side of the interface, and the same atoms of each slab alone, for up to three pairs of endings. The values are those of the pair with the highest work of separation less the cost of its two cuts, which is the potential's less what the bare slabs gain in DFT. Band edges are those of the unstrained bulk crystals in HSE06, plus any spin–orbit shift from r²SCAN in VASP, lined up by the atoms' potentials in each slab's middle, and followed to the interface along any field there.", "check_against_measurements": {"summary": "The barriers were compared with published measurements on 249 pairs, whatever face was measured and with a pair's two barriers related by its measured gap, and were 0.45 eV off for electrons and 0.53 for holes (root mean square), with the largest misses on wide gaps. Their differences between two substrates under one metal beat predicting none, though for electrons only narrowly without the gaps of over 5 eV, but those between two metals on one substrate didn't: they were 0.44 eV off against 0.38, though 70% of those measured at 0.2 eV or more had the right sign. The works were compared with those of 62 pairs, mostly from liquid drops on ceramics or glass and then raised by 28% (the median by which the solid metals' calculated surface energies exceed their liquids' measured surface tensions), and were 0.76 J/m² too high on average, most of all on nitrides, SiC and diamond, and their differences were worse than predicting none (1.04 against 0.54 J/m²). The dipole is unchecked. Where two metals' barriers were calculated to differ by 0.65 eV or more, the measured difference was typically a third of that, so a ranking of metals is the calculation's, and may not hold in real contacts. The 25 electron barriers that were calculated at 0.6 eV or less, with 1.5 eV or more for holes, were 0.5 eV too low on average. About a fifth of the library was added after this comparison: most of its magnets, ordered alloys and semimetals, every crystal of over 24 atoms, and those with Pr, Nd or a noble gas. Eleven electron barriers with those metals, seven of them Cr's, were then 0.77 eV off, or 0.43 without Cr on BN, which was 2.2 eV too low. Three more were stopped unfinished.", "properties": {"electron barrier": {"bar": "missed, with an error in a change of substrate of 0.63 eV, against a bar of 0.40 and 1.31 for predicting no change", "least_change_taken_as_resolved": "0.65 eV"}, "hole barrier": {"bar": "missed, with an error in a change of substrate of 0.80 eV, against a bar of 0.40 and 1.71 for predicting no change", "least_change_taken_as_resolved": "0.8 eV"}}, "failed": {"a barrier's change between two metals on one substrate": "an error of 0.44 eV, against a bar of 0.40 and 0.38 for predicting no change", "work of separation": "an error in a change of 1.04 J/m², against a bar of 0.45 and 0.54 for predicting no change"}}, "known_limit": "Against measurements of liquid metals on crystals with a gap, this method's works of separation did worse than predicting no change. They are those of ideal, clean faces, and can be many times the measured ones, above all on diamond, SiC and nitrides. Our DFT code often warns that a k-mesh, which is shifted off Γ, lacks the crystal's symmetry. For 107 bulk crystals with that warning, the HSE06 gaps were within 0.1 eV of VASP's. Its effect on the slabs is untested.", "warnings": ["Nothing tests how far the two crystals would react in time, or whether this interface could be grown. Other faces, endings or oxygen contents can give very different values."], "caution": "Some of these results are doubtful; see the notes after them.", "substrate": {"formula": "InSe", "space_group": "R3m", "lattice_lengths_A": [4.022, 4.022, 25.297], "face": "(0001)", "cells_in_the_ending": 1, "outer_planes_before_relaxing": "Se, In at 1.3 Å", "on_the_relaxed_bare_face": "each element's outermost atom lies at a depth of 0.0 Å for Se and 1.3 Å for In", "hse06_gap_eV": 1.12, "r2scan_rvv10_gap_without_spin_orbit_coupling_eV": 0.8, "spin_orbit_coupling_included": true, "bare_ionisation_energy_eV": 5.68, "bare_electron_affinity_eV": 4.55}, "film": {"formula": "PdTe2", "space_group": "P-3m1", "lattice_lengths_A": [4.056, 4.056, 5.169], "face": "(0001)", "cells_in_the_ending": 1, "outer_planes_before_relaxing": "Te, Pd at 1.4 Å, Te at 2.7 Å", "on_the_relaxed_bare_face": "each element's outermost atom lies at a depth of 0.0 Å for Te and 1.4 Å for Pd", "note": "The lattice lengths are the unstrained crystal's, and the bare levels the strained film's.", "bare_work_function_eV": 4.88}, "fit": "1 cell of PdTe₂(0001) on 1 of InSe(0001), with [2-1-10] along [1-210], in 14.0 Å² and 21 atoms; the film is strained by −0.8% and −0.8% in the plane and +1.3% along its normal", "values": {"electron_barrier_eV": 0.21, "hole_barrier_eV": 0.92, "work_of_separation_J_per_m2": 0.3, "shortest_distance_across_A": 3.75, "interface_dipole_eV": 0.11}, "standard_errors": {"electron_barrier_eV": 0.2, "hole_barrier_eV": 0.2, "interface_dipole_eV": 0.2}, "definitions": {"electron_barrier_eV": "The substrate's conduction edge less the Fermi level.", "hole_barrier_eV": "The Fermi level less the substrate's valence edge.", "work_of_separation_J_per_m2": "The energy to part the interface into two relaxed slabs, with the film still strained.", "shortest_distance_across_A": "The shortest distance between an atom of the substrate and one of the film.", "interface_dipole_eV": "How far joining raises the film's levels against the substrate's, from where a common vacuum level puts them.", "standard_errors": "Rough allowances for tied endings, a field in a slab, charge in r²SCAN's bands or a semimetal's gap on the k-mesh. They aren't statistical, and leave out the method's own error."}, "search": ["the learned potential PET-MAD, with D3's dispersion, relaxed 32 placings, and has a work of separation of 0.35 J/m² for this one", "InSe ends, before relaxing and in one cell of its face, in Se, In at 1.3 Å", "PdTe₂ ends, before relaxing and in one cell of its face, in Te, Pd at 1.4 Å, Te at 2.7 Å"], "other_endings": [], "bonding": "shortest distance across 3.75 Å (Te–Se, the film's atom first); contacts within 1.17 times their covalent radii and 0.7 Å of both atoms' shortest: none", "structure": {"cell_A": [[4.022, 0.0, 0.0], [-2.011, 3.483, 0.0], [0.0, 0.0, 51.84]], "symbols": "Se In In Se Se In In Se Se In In Se Te Pd Te Te Pd Te Te Pd Te", "substrate_atoms": 12, "positions_from_the_learned_potential_A": [[0.0, 0.01, 6.76], [0.0, 2.33, 8.03], [-0.0, 2.32, 10.83], [4.02, 0.0, 12.1], [-0.0, 2.32, 15.2], [2.01, 1.16, 16.47], [2.01, 1.16, 19.26], [0.0, 2.32, 20.53], [2.01, 1.16, 23.63], [4.02, 0.0, 24.9], [2.01, 3.48, 27.7], [2.01, 1.16, 28.98], [2.02, 1.18, 45.08], [0.0, 0.02, 43.69], [0.0, 2.34, 42.33], [2.02, 1.18, 39.85], [0.01, 0.02, 38.46], [0.01, 2.34, 37.07], [2.02, 1.17, 34.6], [0.01, 0.01, 33.23], [0.01, 2.33, 31.87]], "relaxed_positions_A": [[0.0, 0.01, 6.76], [0.0, 2.33, 8.03], [0.0, 2.32, 10.83], [4.02, 0.0, 12.1], [0.0, 2.32, 15.2], [2.01, 1.16, 16.47], [2.01, 1.16, 19.26], [0.0, 2.32, 20.53], [2.01, 1.16, 23.63], [4.02, 0.0, 24.9], [2.01, 3.49, 27.68], [2.01, 1.17, 28.95], [2.01, 1.18, 45.11], [0.0, 0.02, 43.72], [0.0, 2.34, 42.35], [2.01, 1.18, 39.87], [0.0, 0.02, 38.48], [0.0, 2.34, 37.09], [2.02, 1.17, 34.64], [0.01, 0.01, 33.27], [0.01, 2.33, 31.9]], "largest_force_eV_per_A": 0.019}, "notes_on_the_results": {"warnings": ["The Fermi level has reached r²SCAN's own conduction band, whose carriers hold it back, so the barriers are less sure. The edges are read just behind the relaxed atoms."]}, "run_times": ["structure search with the learned potential PET-MAD and D3 (21 atoms): 95 s on 16 vCPUs (AMD EPYC).", "r²SCAN+rVV10 potentials and edges of a bulk crystal in our DFT code (4 atoms): 8 s on 16 vCPUs (Intel Xeon).", "HSE06 band edges of a bulk crystal in our DFT code (4 atoms): 13 s on 16 vCPUs (AMD EPYC).", "r²SCAN+rVV10 relaxation of a slab in our DFT code, 3 runs (9 to 21 atoms): 14 to 101 s each on 16 vCPUs (Intel Xeon).", "r²SCAN+rVV10 single point of a slab in our DFT code, 3 runs (9 to 21 atoms): 12 to 147 s each on 16 vCPUs (AMD EPYC, Intel Xeon)."]}